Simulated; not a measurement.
{"subject": "Segregation of Re to the Σ3 (112)[1-10] symmetric tilt boundary of W (bcc)", "series": ["Guests at the Σ3 (112)[1-10] symmetric tilt boundary of W (bcc), in which the guest changes", "Re at the grain boundaries of W (bcc), in which the boundary changes", "Re at the Σ3 (112)[1-10] symmetric tilt boundary of bcc metals, in which the host changes"], "method": "Plane-wave PAW r²SCAN, at a cutoff of 420 eV, with no spin–orbit coupling, zero-point energy or entropy. The periodic cell has 120 sites and one guest for every 0.74 nm² of the boundary, 9.0 Å from its images. Its size is fixed, and its second boundary, whose atoms are held, is 13.0 Å away. The learned potential PET-MAD proposed forms at the boundary from 18 starts. r²SCAN relaxed 3 of those forms, mostly the likeliest to be lowest. The perfect crystal, in a cell of 128 sites, was searched likewise. The starts had the guest both on sites and in holes, and an atom that it replaces goes to the perfect crystal. A guest beside a vacancy wasn't tried, and a large one may lie lower there. Relaxations ran to 0.015 eV/Å, looser than the program's default, on 6 k-points with a Gaussian smearing of 0.25 eV. Each energy is a single point on 30 k-points, at a smearing of 0.15 eV, with a search for lower electronic states, extrapolated to no smearing. In those the program solves a few k-points and interpolates to the rest, which isn't its default, and the search's trials take a coarser mesh. The other cells' meshes are about as dense. The other methods are such single points on r²SCAN's lowest structures, scaled to their own volume of W: PBEsol (330 eV, lengths × 0.9952) and RPBE (330 eV, lengths × 1.0091). Neighbours are an element's atoms up to 1.25 times as far as its nearest. A segregation energy is a form's energy less that of the guest's lowest form in the perfect crystal, so a negative one means that the boundary binds it. Whether the guest would dissolve or precipitate isn't tested.", "known_errors": "In our tests on 14 cases in metals, twice the area moved the lowest segregation energy by 0.04 eV on average (6% of the mean size, and at most 0.20 eV), and the change in the work of separation by 0.05 eV on average (5% of the mean size, and at most 0.39 eV). Harder searches on other potentials found a form over 0.05 eV lower, in the bulk or at the boundary, in none of 40 random cases, and on the faces in 1 of 40.", "lab_check": "This sort missed its lab check, of segregation energies in metals. Differences between guests' enthalpies in one metal were off by 0.43 eV, or 139% of their measured size. The median of three of our higher-energy boundaries stood for a polycrystal. Ours is the lowest site's energy at 0 K, while a measurement is made hot, and averages over many sites.", "clean_boundary": {"method": "r²SCAN", "crystal": "bcc", "sigma": 3, "disorientation_deg": 60.0, "energy_J_m2": 0.831, "excess_volume_A": 0.09, "work_of_separation_J_m2": 6.65, "roomiest_hole_radius_A": 1.97, "roomiest_hole_radius_in_the_bulk_A": 1.77, "repeat_in_coincidence_cells": 1, "found_by": "A search of 3,727 trials on interatomic potentials, ranked by the learned PET-MAD, varied the grains' slide, the boundary's number of atoms and its repeat, at the crystal's composition. r²SCAN relaxed the lowest candidates, and this is the lowest of those that ended soundly, or the simplest that ties with it."}, "in_the_perfect_crystal": [{"form": "in place of W", "r²SCAN": {"site_without_the_guest": {"neighbours": "14 W at a mean 2.92 Å", "Voronoi_volume_A3": 15.9}, "guest_to_neighbours_A": {"W": [2.74, 2.74, 2.74, 2.74, 2.74, 2.74, 2.74, 2.74, 3.16, 3.16, 3.16, 3.16, 3.16, 3.16]}, "guest_Voronoi_volume_A3": 15.8, "largest_move_of_the_host_A": 0.01, "guest_Bader_charge_e": -0.71}}], "at_the_boundary": [{"form": "in place of W, 1.4 Å from the plane", "such_places_per_nm2": 16.26, "r²SCAN": {"site_without_the_guest": {"neighbours": "13 W at a mean 2.91 Å", "Voronoi_volume_A3": 16.2}, "guest_to_neighbours_A": {"W": [2.69, 2.71, 2.71, 2.72, 2.73, 2.74, 2.79, 2.79, 3.13, 3.15, 3.15, 3.18, 3.18]}, "guest_Voronoi_volume_A3": 16.0, "largest_move_of_the_host_A": 0.04, "guest_Bader_charge_e": -0.7, "segregation_energy_eV": -0.25}}, {"form": "in place of W, on the plane (the roomiest site)", "such_places_per_nm2": 8.13, "r²SCAN": {"site_without_the_guest": {"neighbours": "14 W at a mean 2.96 Å", "Voronoi_volume_A3": 16.5}, "guest_to_neighbours_A": {"W": [2.73, 2.74, 2.77, 2.77, 2.77, 2.78, 2.78, 2.78, 3.18, 3.18, 3.19, 3.19, 3.21, 3.21]}, "guest_Voronoi_volume_A3": 16.4, "largest_move_of_the_host_A": 0.02, "guest_Bader_charge_e": -0.68, "segregation_energy_eV": -0.19}}, {"form": "in place of W, 2.6 Å from the plane (the tightest site)", "such_places_per_nm2": 16.26, "r²SCAN": {"site_without_the_guest": {"neighbours": "14 W at a mean 2.93 Å", "Voronoi_volume_A3": 15.9}, "guest_to_neighbours_A": {"W": [2.72, 2.72, 2.74, 2.74, 2.74, 2.75, 2.75, 2.77, 3.15, 3.15, 3.16, 3.16, 3.16, 3.21]}, "guest_Voronoi_volume_A3": 15.8, "largest_move_of_the_host_A": 0.01, "guest_Bader_charge_e": -0.7, "segregation_energy_eV": -0.13}}], "lowest_form": {"segregation_energy_eV": {"r²SCAN": -0.25, "PBEsol": -0.25, "RPBE": -0.25}, "agreement": "The methods agree on the sign. In r²SCAN, PBEsol and RPBE the boundary binds the guest. They span 0.00 eV, or 0% of the largest."}, "cohesion": {"method": "The cell is parted at the weakest cut that was found for the clean boundary (others may be as weak) by 13 Å of vacuum, with a dipole correction, and relaxed. The change in the work of separation is the guest's energy on the faces less that in its lowest form at the boundary (Rice and Wang's measure), so a positive one strengthens it and a negative one embrittles it. This is ideal brittle parting, with no plasticity, and it matters only as far as the guest gathers there. r²SCAN relaxed 3 of the potential's forms on the faces.", "lab_check": "This sort passed its lab check, of the sign of a guest's effect on cohesion in metals. Most of those measurements are loose, and the size of the change is unchecked.", "with_the_guest_in_its_lowest_form_on_or_just_under_either_face": {"form": "in place of W, in the outermost plane of a face", "r²SCAN": {"site_without_the_guest": {"neighbours": "8 W at a mean 2.82 Å"}, "guest_to_neighbours_A": {"W": [2.48, 2.64, 2.64, 2.72, 2.73, 3.03, 3.04, 3.04]}, "largest_move_of_the_host_A": 0.03, "guest_Bader_charge_e": -0.71, "change_in_work_function_eV": 0.04, "segregation_energy_eV": -0.41}, "change_in_work_of_separation_eV_per_guest": {"r²SCAN": -0.16, "PBEsol": -0.12, "RPBE": -0.17}, "at_this_coverage": {"r²SCAN": {"J_m2": -0.03, "percent_of_the_clean_work": -0.5}}, "agreement": "The methods agree on the sign. In r²SCAN, PBEsol and RPBE it lowers the work of separation of the boundary. They span 0.05 eV, or 29% of the largest."}, "with_the_guest_left_where_that_cut_finds_it": "the same form"}, "structure": {"about": "The lowest form at the boundary, relaxed in r²SCAN, in Å, from the guest outwards. The boundary is normal to z.", "cell": [[8.963, 0.0, 0.0], [4.482, 8.233, 0.0], [0.0, 0.0, 26.052]], "atoms": "Re 0.00 0.00 0.00; W 0.00 -0.91 -2.53; W -2.24 0.90 -1.23; W 2.24 0.90 -1.23; W 0.00 -0.01 2.72; W 0.00 2.73 0.03; W 0.00 -2.74 0.03; W 2.23 -0.95 1.39; W -2.23 -0.95 1.39; W 0.00 1.83 -2.53; W -2.24 -1.84 -1.24; W 2.24 -1.84 -1.24; W 2.23 1.80 1.38; W -2.23 1.80 1.39; W 0.00 2.74 2.76; W 0.00 -2.76 2.77; W -2.24 0.00 -3.82; W 2.24 0.00 -3.82; W 0.00 -3.65 -2.53; W -2.24 3.65 -1.24; W 2.24 3.65 -1.24; W -4.48 -0.01 0.02; W 2.24 -3.69 1.39; W -2.24 -3.69 1.39; W 2.24 0.90 4.02; W -2.24 0.90 4.02; W 2.24 -1.84 4.02; W -2.24 -1.84 4.02; W 0.00 0.91 -5.12; W -2.24 2.74 -3.82; W 2.24 2.74 -3.82; W -2.24 -2.74 -3.82; W 2.24 -2.74 -3.82; W -4.48 -0.91 -2.53; W 4.48 2.73 0.03; W -4.48 -2.75 0.03; W -4.48 -0.01 2.75; W 0.00 -0.92 5.32; W 0.00 -1.84 -5.12; W 4.48 1.83 -2.54; W 0.00 1.82 5.31; W 2.24 3.64 4.02; W -2.24 3.64 4.02; W 4.48 2.73 2.76; W -4.48 -2.76 2.76; W 0.00 3.65 -5.12; W -4.48 -3.66 -2.53; W 0.00 -3.66 5.32; W 2.24 -0.92 -6.42; W -2.24 -0.92 -6.42; W 4.48 0.91 -5.12; W 2.24 -0.01 6.60; W -2.24 -0.01 6.60; W -4.48 -0.92 5.32; W 2.24 1.82 -6.41; W -2.24 1.82 -6.41; W -4.48 -1.83 -5.12; W 4.48 1.82 5.32; W -2.24 2.74 6.61; W 2.24 2.74 6.61; W -2.24 -2.75 6.61; W 2.24 -2.75 6.61; W 0.00 -0.01 -7.70; W 2.24 -3.67 -6.41; W -2.24 -3.67 -6.41; W 4.48 3.66 -5.12; W -4.48 -3.66 5.32; W 0.00 0.91 7.90; W 0.00 -1.84 7.90; W 0.00 2.73 -7.70; W 0.00 -2.76 -7.70; W 0.00 3.65 7.90; W -4.48 -0.01 -7.70; W 4.48 0.91 7.90; W -4.48 -1.84 7.90; W 2.24 0.92 -9.00; W 4.48 2.73 -7.70; W -2.24 0.92 -9.00; W -4.48 -2.76 -7.70; W 2.24 -1.83 -9.00; W -2.24 -1.83 -9.00; W 2.24 -0.93 9.20; W -2.24 -0.93 9.20; W 2.24 1.82 9.20; W -2.24 1.82 9.20; W 4.48 3.65 7.90; W 2.24 3.66 -9.00; W -2.24 3.66 -9.00; W 2.24 -3.67 9.20; W -2.24 -3.67 9.20; W 0.00 -0.92 -10.26; W 0.00 1.82 -10.26; W 0.00 -0.01 10.49; W 0.00 2.73 10.49; W 0.00 -2.76 10.49; W 0.00 -3.66 -10.26; W -4.48 -0.92 -10.26; W 4.48 1.82 -10.26; W -4.48 -0.01 10.49; W 4.48 2.73 10.49; W -4.48 -2.76 10.49; W -4.48 -3.66 -10.26; W 2.24 0.02 -11.63; W -2.24 0.02 -11.63; W 2.24 0.92 11.78; W -2.24 0.92 11.78; W 2.24 -1.83 11.78; W -2.24 -1.83 11.78; W 2.24 -2.73 -11.63; W -2.24 -2.73 -11.63; W 2.24 2.76 -11.63; W -2.24 2.76 -11.63; W 2.24 3.66 11.79; W -2.24 3.66 11.79; W 0.00 -0.92 -13.00; W 0.00 1.82 -13.00; W 0.00 -3.66 -13.00; W -4.48 -0.92 -13.00; W 4.48 1.82 -13.00; W -4.48 -3.66 -13.00"}, "run_times": ["relaxations with the learned potential PET-MAD, which propose the guest's sites, 3 runs (120 to 128 atoms): 61 to 100 s each on 16 vCPUs (AMD EPYC).", "r²SCAN relaxation, 14 runs (120 to 129 atoms): 121 to 487 s each on 8 vCPUs (AMD EPYC).", "r²SCAN single point, with a search for lower electronic states, in the DFT code, 3 runs (120 to 128 atoms): 279 to 882 s each on 16 vCPUs (AMD EPYC).", "r²SCAN single point, with a search for lower electronic states, in the DFT code, 4 runs (120 to 128 atoms): 41 to 74 s each on one H200.", "PBEsol stresses of the perfect crystal, for its lattice, in the DFT code (1 atoms): 4 s on 16 vCPUs (AMD EPYC).", "PBEsol single point, with a search for lower electronic states, in the DFT code, 4 runs (120 to 128 atoms): 81 to 225 s each on 16 vCPUs (AMD EPYC).", "RPBE stresses of the perfect crystal, for its lattice, in the DFT code (1 atoms): 5 s on 16 vCPUs (AMD EPYC).", "RPBE single point, with a search for lower electronic states, in the DFT code, 4 runs (120 to 128 atoms): 82 to 228 s each on 16 vCPUs (AMD EPYC).", "r²SCAN single point, with a search for lower electronic states, in the DFT code (120 atoms): 38 s on one H100.", "PBEsol single point, with a search for lower electronic states, in the DFT code (120 atoms): 28 s on one H100.", "PBEsol single point, with a search for lower electronic states, in the DFT code (120 atoms): 29 s on one H200.", "RPBE single point, with a search for lower electronic states, in the DFT code, 2 runs (120 atoms): 32 to 34 s each on one H200."]}